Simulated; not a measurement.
{"material": "Pm-3m ScPt(110) on R-3c GaBO₃(10-11)", "family": "metals on semiconductors and insulators", "design": {"substrate": "GaBO3", "film": "ScPt", "fit": 1}, "method": "One abrupt interface between two stoichiometric slabs in vacuum, at 0 K, with the film strained to the substrate. Indices are on the axes of each space group's standard setting. Each crystal was relaxed beforehand in r²SCAN+rVV10 in VASP. The learned potential PET-MAD ranked its faces and endings, and with D3 chose the arrangement, and but for magnetic metals and some other magnets set the film's thinning and inner displacements and each slab's far face, which DFT holds as they are. r²SCAN+rVV10 in our DFT code (PAW, 480 eV, dipole correction) relaxed up to 6 Å on each side of the interface, and the same atoms of each slab alone, for up to three pairs of endings. The values are those of the pair with the highest work of separation less the cost of its two cuts, which is the potential's less what the bare slabs gain in DFT. Band edges are those of the unstrained bulk crystals in HSE06, plus any spin–orbit shift from r²SCAN in VASP, lined up by the atoms' potentials in each slab's middle, and followed to the interface along any field there.", "check_against_measurements": {"summary": "The barriers were compared with published measurements on 249 pairs, whatever face was measured and with a pair's two barriers related by its measured gap, and were 0.45 eV off for electrons and 0.53 for holes (root mean square), with the largest misses on wide gaps. Their differences between two substrates under one metal beat predicting none, though for electrons only narrowly without the gaps of over 5 eV, but those between two metals on one substrate didn't: they were 0.44 eV off against 0.38, though 70% of those measured at 0.2 eV or more had the right sign. The works were compared with those of 62 pairs, mostly from liquid drops on ceramics or glass and then raised by 28% (the median by which the solid metals' calculated surface energies exceed their liquids' measured surface tensions), and were 0.76 J/m² too high on average, most of all on nitrides, SiC and diamond, and their differences were worse than predicting none (1.04 against 0.54 J/m²). The dipole is unchecked. Where two metals' barriers were calculated to differ by 0.65 eV or more, the measured difference was typically a third of that, so a ranking of metals is the calculation's, and may not hold in real contacts. The 25 electron barriers that were calculated at 0.6 eV or less, with 1.5 eV or more for holes, were 0.5 eV too low on average. About a fifth of the library was added after this comparison: most of its magnets, ordered alloys and semimetals, every crystal of over 24 atoms, and those with Pr, Nd or a noble gas. Eleven electron barriers with those metals, seven of them Cr's, were then 0.77 eV off, or 0.43 without Cr on BN, which was 2.2 eV too low. Three more were stopped unfinished.", "properties": {"electron barrier": {"bar": "missed, with an error in a change of substrate of 0.63 eV, against a bar of 0.40 and 1.31 for predicting no change", "least_change_taken_as_resolved": "0.65 eV"}, "hole barrier": {"bar": "missed, with an error in a change of substrate of 0.80 eV, against a bar of 0.40 and 1.71 for predicting no change", "least_change_taken_as_resolved": "0.8 eV"}}, "failed": {"a barrier's change between two metals on one substrate": "an error of 0.44 eV, against a bar of 0.40 and 0.38 for predicting no change", "work of separation": "an error in a change of 1.04 J/m², against a bar of 0.45 and 0.54 for predicting no change"}}, "known_limit": "Against measurements of liquid metals on crystals with a gap, this method's works of separation did worse than predicting no change. They are those of ideal, clean faces, and can be many times the measured ones, above all on diamond, SiC and nitrides. Our DFT code often warns that a k-mesh, which is shifted off Γ, lacks the crystal's symmetry. For 107 bulk crystals with that warning, the HSE06 gaps were within 0.1 eV of VASP's. Its effect on the slabs is untested.", "warnings": ["Nothing tests how far the two crystals would react in time, or whether this interface could be grown. Other faces, endings or oxygen contents can give very different values."], "caution": "Some of these results are doubtful; see the notes after them.", "substrate": {"formula": "GaBO3", "space_group": "R-3c", "lattice_lengths_A": [4.572, 4.572, 14.143], "face": "(10-11)", "cells_in_the_ending": 2, "outer_planes_before_relaxing": "GaO₂, B₂O₂ at 1.1 Å, Ga₂O₂ at 2.0 Å, O₂ at 2.3 Å", "on_the_relaxed_bare_face": "each element's outermost atom lies at a depth of 0.0 Å for O, 0.5 Å for Ga and 1.0 Å for B", "hse06_gap_eV": 6.31, "r2scan_rvv10_gap_without_spin_orbit_coupling_eV": 5.06, "spin_orbit_coupling_included": true, "bare_ionisation_energy_eV": 8.98, "bare_electron_affinity_eV": 2.67}, "film": {"formula": "ScPt", "space_group": "Pm-3m", "lattice_lengths_A": [3.282, 3.282, 3.282], "face": "(110)", "cells_in_the_ending": 1, "outer_planes_before_relaxing": "ScPt, ScPt at 2.3 Å", "on_the_relaxed_bare_face": "each element's outermost atom lies at a depth of 0.0 Å for Sc and 0.3 Å for Pt", "note": "The lattice lengths are the unstrained crystal's, and the bare levels the strained film's.", "bare_work_function_eV": 3.67}, "fit": "3 cells of ScPt(110) on 2 of GaBO₃(10-11), with [1-10] along [1-210], in 44.8 Å² and 120 atoms; the film is strained by −0.6% and −1.5% in the plane and +1.1% along its normal", "values": {"electron_barrier_eV": 0.76, "hole_barrier_eV": 5.55, "work_of_separation_J_per_m2": 1.93, "shortest_distance_across_A": 2.05, "interface_dipole_eV": 0.24}, "standard_errors": {}, "definitions": {"electron_barrier_eV": "The substrate's conduction edge less the Fermi level.", "hole_barrier_eV": "The Fermi level less the substrate's valence edge.", "work_of_separation_J_per_m2": "The energy to part the interface into two relaxed slabs, with the film still strained.", "shortest_distance_across_A": "The shortest distance between an atom of the substrate and one of the film.", "interface_dipole_eV": "How far joining raises the film's levels against the substrate's, from where a common vacuum level puts them."}, "search": ["the learned potential PET-MAD, with D3's dispersion, relaxed 32 placings, and has a work of separation of 2.33 J/m² for this one", "GaBO₃(10-11) is made neutral by a partly filled outer plane, and ends, before relaxing and in 2 cells of its face, in GaO₂, B₂O₂ at 1.1 Å, Ga₂O₂ at 2.0 Å, O₂ at 2.3 Å", "ScPt ends, before relaxing and in one cell of its face, in ScPt, ScPt at 2.3 Å"], "other_endings": [], "bonding": "shortest distance across 2.05 Å (Sc–O, the film's atom first); contacts within 1.17 times their covalent radii and 0.7 Å of both atoms' shortest: Sc–O 11.2 per nm² at 2.05–2.25 Å, Pt–Ga 2.2 per nm² at 2.41 Å", "structure": {"cell_A": [[4.572, 0.0, 0.0], [0.0, 9.791, 0.0], [0.0, 0.0, 43.2]], "symbols": "O O Ga B O B O O O Ga Ga O O B O B O O O Ga Ga O O B O B O O O Ga Ga O O B O B O O O Ga Ga O O B O B O O O Ga Ga O O B O B O O O Ga Ga O O B O B O O O Ga Ga O O B O B O O O Ga Ga O O B O B O Ga O O Sc Pt Sc Pt Sc Pt Sc Pt Sc Pt Sc Pt Sc Pt Sc Pt Sc Pt Sc Pt Sc Pt Sc Pt Sc Pt Sc Pt Sc Pt", "substrate_atoms": 90, "positions_from_the_learned_potential_A": [[2.99, 3.42, 7.26], [0.84, 0.98, 7.68], [4.53, 2.6, 7.78], [2.36, 4.02, 8.3], [0.97, 4.11, 8.29], [0.04, 0.03, 8.38], [3.33, 9.54, 8.12], [3.75, 1.95, 9.39], [1.5, 6.59, 9.15], [0.04, 5.53, 9.5], [2.28, 0.59, 9.39], [3.03, 4.42, 9.46], [0.72, 9.32, 9.51], [4.55, 2.18, 10.45], [1.34, 2.19, 10.33], [2.2, 7.0, 10.23], [3.59, 7.07, 10.2], [0.69, 4.74, 11.13], [2.99, 9.69, 11.09], [2.29, 3.62, 11.3], [4.56, 8.49, 11.2], [3.89, 2.5, 11.6], [1.57, 7.35, 11.44], [0.0, 5.1, 12.27], [3.2, 5.13, 12.2], [2.29, 0.21, 12.25], [0.91, 0.22, 12.22], [1.6, 2.86, 13.01], [3.88, 7.76, 13.01], [2.29, 6.59, 13.21], [4.57, 1.69, 13.21], [0.69, 5.42, 13.4], [2.97, 0.52, 13.4], [2.29, 3.18, 14.16], [3.66, 3.18, 14.16], [4.57, 8.08, 14.16], [1.38, 8.08, 14.16], [2.97, 5.84, 14.92], [0.69, 0.95, 14.92], [4.57, 4.68, 15.11], [2.29, 9.57, 15.11], [1.6, 3.51, 15.31], [3.88, 8.4, 15.31], [2.29, 6.17, 16.06], [0.91, 6.17, 16.06], [4.57, 1.27, 16.06], [3.19, 1.27, 16.06], [3.88, 3.93, 16.82], [1.6, 8.83, 16.82], [4.57, 7.66, 17.02], [2.29, 2.76, 17.02], [2.97, 6.49, 17.21], [0.69, 1.59, 17.21], [4.57, 4.25, 17.97], [1.38, 4.25, 17.97], [2.29, 9.15, 17.97], [3.66, 9.15, 17.97], [0.69, 6.91, 18.73], [2.97, 2.02, 18.73], [2.29, 5.74, 18.92], [4.57, 0.85, 18.92], [3.88, 4.57, 19.12], [1.6, 9.47, 19.12], [0.01, 7.24, 19.86], [3.22, 7.22, 19.95], [2.28, 2.35, 19.82], [0.91, 2.29, 19.92], [1.64, 5.0, 20.65], [3.81, 0.09, 20.77], [2.27, 8.73, 20.82], [0.02, 3.86, 20.77], [0.73, 7.58, 21.02], [2.97, 2.72, 20.97], [2.32, 5.29, 21.8], [3.71, 5.26, 21.89], [4.43, 0.38, 21.97], [1.25, 0.32, 22.01], [3.04, 7.83, 22.73], [0.57, 2.98, 22.52], [0.13, 6.83, 22.66], [2.2, 1.93, 22.47], [1.61, 5.57, 22.93], [3.67, 0.76, 23.06], [2.39, 8.03, 23.94], [1.02, 7.82, 24.06], [4.42, 3.36, 23.63], [3.04, 3.1, 23.76], [2.23, 4.77, 24.7], [3.08, 8.53, 25.03], [0.41, 4.06, 24.63], [0.29, 1.08, 35.94], [2.57, 2.71, 35.66], [2.58, 1.07, 33.56], [0.29, 2.71, 33.6], [0.3, 1.07, 31.25], [2.58, 2.71, 31.25], [2.62, 1.01, 28.79], [0.28, 2.71, 29.09], [3.15, 0.79, 25.21], [2.46, 2.85, 26.96], [0.29, 4.34, 35.94], [2.57, 5.97, 35.66], [2.58, 4.34, 33.56], [0.29, 5.97, 33.6], [0.3, 4.34, 31.25], [2.58, 5.97, 31.25], [2.54, 4.39, 29.05], [0.23, 6.08, 28.81], [0.14, 4.25, 26.65], [2.43, 5.91, 26.87], [0.29, 7.6, 35.94], [2.57, 9.23, 35.66], [2.58, 7.6, 33.56], [0.29, 9.23, 33.6], [0.3, 7.6, 31.25], [2.58, 9.23, 31.25], [2.54, 7.62, 28.91], [0.26, 9.13, 29.06], [0.29, 8.01, 26.15], [0.6, 0.87, 26.7]], "relaxed_positions_A": [[2.99, 3.42, 7.26], [0.84, 0.98, 7.68], [4.53, 2.6, 7.78], [2.36, 4.02, 8.3], [0.97, 4.11, 8.29], [0.04, 0.03, 8.38], [3.33, 9.54, 8.12], [3.75, 1.95, 9.39], [1.5, 6.59, 9.15], [0.04, 5.53, 9.5], [2.28, 0.59, 9.39], [3.03, 4.42, 9.46], [0.72, 9.32, 9.51], [4.55, 2.18, 10.45], [1.34, 2.19, 10.33], [2.2, 7.0, 10.23], [3.59, 7.07, 10.2], [0.69, 4.74, 11.13], [2.99, 9.69, 11.09], [2.29, 3.62, 11.3], [4.56, 8.49, 11.2], [3.89, 2.5, 11.6], [1.57, 7.35, 11.44], [0.0, 5.1, 12.27], [3.2, 5.13, 12.2], [2.29, 0.21, 12.25], [0.91, 0.22, 12.22], [1.6, 2.86, 13.01], [3.88, 7.76, 13.01], [2.29, 6.59, 13.21], [4.57, 1.69, 13.21], [0.69, 5.42, 13.4], [2.97, 0.52, 13.4], [2.29, 3.18, 14.16], [3.66, 3.18, 14.16], [4.57, 8.08, 14.16], [1.38, 8.08, 14.16], [2.97, 5.84, 14.92], [0.69, 0.95, 14.92], [4.57, 4.68, 15.11], [2.29, 9.57, 15.11], [1.6, 3.51, 15.31], [3.88, 8.4, 15.31], [2.29, 6.17, 16.06], [0.91, 6.17, 16.06], [4.57, 1.27, 16.06], [3.19, 1.27, 16.06], [3.88, 3.93, 16.82], [1.6, 8.83, 16.82], [4.57, 7.66, 17.02], [2.29, 2.76, 17.02], [2.97, 6.49, 17.21], [0.69, 1.59, 17.21], [4.57, 4.25, 17.97], [1.38, 4.25, 17.97], [2.29, 9.15, 17.97], [3.66, 9.15, 17.97], [0.69, 6.91, 18.73], [2.97, 2.02, 18.73], [2.29, 5.74, 18.92], [4.57, 0.85, 18.92], [3.88, 4.57, 19.12], [1.6, 9.47, 19.12], [0.0, 7.25, 19.88], [3.2, 7.24, 19.9], [2.27, 2.34, 19.84], [0.89, 2.31, 19.87], [1.61, 4.99, 20.59], [3.82, 0.11, 20.73], [2.28, 8.72, 20.91], [0.01, 3.85, 20.8], [0.69, 7.58, 21.03], [2.95, 2.7, 20.97], [2.28, 5.31, 21.75], [3.67, 5.28, 21.81], [4.46, 0.41, 21.93], [1.27, 0.36, 21.96], [2.99, 7.91, 22.65], [0.62, 3.02, 22.46], [0.06, 6.82, 22.72], [2.24, 1.97, 22.56], [1.57, 5.6, 22.86], [3.73, 0.8, 23.02], [2.36, 8.08, 23.9], [1.02, 7.83, 24.06], [4.52, 3.4, 23.62], [3.14, 3.23, 23.71], [2.37, 4.92, 24.66], [3.1, 8.56, 24.95], [0.6, 3.98, 24.62], [0.41, 1.03, 35.98], [2.69, 2.66, 35.7], [2.7, 1.03, 33.59], [0.41, 2.66, 33.63], [0.41, 1.03, 31.28], [2.7, 2.66, 31.28], [2.72, 1.0, 28.79], [0.39, 2.67, 29.11], [3.25, 0.79, 25.22], [2.54, 2.82, 26.94], [0.41, 4.3, 35.98], [2.69, 5.93, 35.7], [2.7, 4.29, 33.59], [0.41, 5.92, 33.63], [0.41, 4.29, 31.28], [2.7, 5.92, 31.28], [2.66, 4.39, 29.04], [0.33, 6.09, 28.67], [0.25, 4.16, 26.64], [2.65, 5.92, 26.84], [0.41, 7.56, 35.98], [2.69, 9.19, 35.7], [2.7, 7.56, 33.59], [0.41, 9.19, 33.63], [0.41, 7.56, 31.28], [2.7, 9.19, 31.28], [2.64, 7.6, 28.92], [0.35, 9.15, 29.11], [0.24, 7.92, 26.17], [0.68, 0.79, 26.73]], "largest_force_eV_per_A": 0.062}, "notes_on_the_results": {"warnings": ["GaBO₃'s bare levels, and so the dipole, are those of its partly filled plane, and may be far from a real surface's. So may the line-up, where the crystals hardly bond.", "The joined cell has rearranged, moving an atom of Pt in ScPt by 2.4 Å, and another search could end elsewhere.", "The crystals have begun to react or mix, and the values include that. These atoms have lost at least half of their shortest bonds to their own crystal, and are bonded to the other: 1 Sc of ScPt (from Pt to O).", "Alone, the slab of GaBO₃ has rearranged, moving an atom of O by 2.2 Å. Its bare levels are that slab's, and the work is measured against it."]}, "run_times": ["structure search with the learned potential PET-MAD and D3 (120 atoms): 534 s on 16 vCPUs (AMD EPYC).", "r²SCAN+rVV10 potentials and edges of a bulk crystal in our DFT code (10 atoms): 4 s on 16 vCPUs (AMD EPYC).", "HSE06 band edges of a bulk crystal in our DFT code (10 atoms): 15 s on 16 vCPUs (Intel Xeon).", "r²SCAN+rVV10 relaxation of a slab in our DFT code, 3 runs (30 to 120 atoms): 46 to 376 s each on 16 vCPUs (AMD EPYC, Intel Xeon).", "r²SCAN+rVV10 single point of a slab in our DFT code, 3 runs (30 to 120 atoms): 31 to 396 s each on 16 vCPUs (AMD EPYC, Intel Xeon)."]}